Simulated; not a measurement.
{"material": "P-3m1 BaMg₂Bi₂(0001) on Cmcm SnSe(010)", "family": "junctions of semiconductors and insulators", "design": {"substrate": "SnSe Cmcm", "film": "BaMg2Bi2", "fit": 1}, "method": "One abrupt interface between two stoichiometric slabs in vacuum, at 0 K, with the film strained to the substrate. Indices are on the axes of each space group's standard setting. Each crystal was relaxed beforehand in r²SCAN+rVV10 in VASP. The learned potential PET-MAD ranked its faces and endings, and with D3 chose the arrangement, and but for magnetic metals and some other magnets set the film's thinning and inner displacements and each slab's far face, which DFT holds as they are. r²SCAN+rVV10 in our DFT code (PAW, 480 eV, dipole correction) relaxed up to 6 Å on each side of the interface, and the same atoms of each slab alone, for up to three pairs of endings. The values are those of the pair with the highest work of separation less the cost of its two cuts, which is the potential's less what the bare slabs gain in DFT. Band edges are those of the unstrained bulk crystals in HSE06, plus any spin–orbit shift, lined up by the atoms' potentials in each slab's middle, and followed to the interface along any field there. The spin–orbit shifts of BaMg₂Bi₂ are HSE06's own, on that build. They're how far the whole zone's edges move, against the mean potential, when the coupling is turned on. The spin–orbit shifts of SnSe are from r²SCAN in VASP.", "check_against_measurements": {"summary": "The valence offsets were compared with published measurements on 103 pairs, whatever face was measured, and the conduction offsets on 40, many of them derived from measured gaps. They were 0.91 and 0.93 eV off (root mean square). Half of the valence offsets were within 0.38 eV, but 19 missed by over 1 eV, and the worst by 3.9 eV. Sorted afterwards, those with a face that is said to be made neutral by a partly filled plane, or with a warning of a field, did no better than predicting no change, and those with a gap of over 6 eV were about 1.2 eV off. The work and the dipole are unchecked. About a fifth of the library was added after this comparison: most of its magnets, ordered alloys and semimetals, every crystal of over 24 atoms, and those with Pr, Nd or a noble gas.", "properties": {"valence offset": {"bar": "missed, with a mean error in a change of 0.92 eV, against a bar of 0.35 and 1.76 for predicting no change", "least_change_taken_as_resolved": "0.95 eV"}, "conduction offset": {"bar": "missed, with a mean error in a change of 0.70 eV, against a bar of 0.35 and 1.42 for predicting no change", "least_change_taken_as_resolved": "0.95 eV"}}}, "known_limit": "Our DFT code often warns that a k-mesh, which is shifted off Γ, lacks the crystal's symmetry. For 107 bulk crystals with that warning, the HSE06 gaps were within 0.1 eV of VASP's. Its effect on the slabs is untested.", "warnings": ["Nothing tests how far the two crystals would react in time, or whether this interface could be grown. Other faces, endings or oxygen contents can give very different values."], "caution": "Some of these results are doubtful; see the notes after them.", "substrate": {"formula": "SnSe", "space_group": "Cmcm", "lattice_lengths_A": [4.255, 11.738, 4.228], "face": "(010)", "cells_in_the_ending": 1, "outer_planes_before_relaxing": "SnSe, SnSe at 2.8 Å", "on_the_relaxed_bare_face": "each element's outermost atom lies at a depth of 0.0 Å for Sn and 0.3 Å for Se", "hse06_gap_eV": 0.49, "r2scan_rvv10_gap_without_spin_orbit_coupling_eV": 0.32, "spin_orbit_coupling_included": true, "bare_ionisation_energy_eV": 4.45, "bare_electron_affinity_eV": 3.96}, "film": {"formula": "BaMg2Bi2", "space_group": "P-3m1", "lattice_lengths_A": [4.86, 4.86, 8.248], "face": "(0001)", "cells_in_the_ending": 1, "outer_planes_before_relaxing": "Mg, Bi at 0.9 Å", "on_the_relaxed_bare_face": "each element's outermost atom lies at a depth of 0.0 Å for Mg, 0.5 Å for Bi and 2.8 Å for Ba", "note": "The lattice lengths are the unstrained crystal's, and the bare levels the strained film's.", "hse06_gap_eV": 0.49, "r2scan_rvv10_gap_without_spin_orbit_coupling_eV": 1.05, "spin_orbit_coupling_included": true, "bare_ionisation_energy_eV": 3.71, "bare_electron_affinity_eV": 3.23}, "fit": "5 cells of BaMg₂Bi₂(0001) on 6 of SnSe(010), with [1-100] along [100], in 108.0 Å² and 171 atoms; the film is strained by +4.4% and +1.1% in the plane and −1.7% along its normal", "values": {"valence_offset_eV": null, "conduction_offset_eV": null, "work_of_separation_J_per_m2": 0.64, "shortest_distance_across_A": 2.73, "interface_dipole_eV": null, "alignment": null}, "standard_errors": {}, "definitions": {"valence_offset_eV": "The film's valence edge less the substrate's.", "conduction_offset_eV": "The film's conduction edge less the substrate's.", "work_of_separation_J_per_m2": "The energy to part the interface into two relaxed slabs, with the film still strained.", "shortest_distance_across_A": "The shortest distance between an atom of the substrate and one of the film.", "interface_dipole_eV": "How far joining raises the film's levels against the substrate's, from where a common vacuum level puts them."}, "search": ["the learned potential PET-MAD, with D3's dispersion, relaxed 32 placings, and has a work of separation of 0.64 J/m² for this one", "SnSe ends, before relaxing and in one cell of its face, in SnSe, SnSe at 2.8 Å", "BaMg₂Bi₂ ends, before relaxing and in one cell of its face, in Mg, Bi at 0.9 Å"], "other_endings": [], "bonding": "shortest distance across 2.73 Å (Mg–Se, the film's atom first); contacts within 1.17 times their covalent radii and 0.7 Å of both atoms' shortest: Mg–Se 3.7 per nm² at 2.73–2.89 Å, Mg–Sn 2.8 per nm² at 3.02–3.14 Å, Bi–Sn 0.9 per nm² at 3.29 Å", "structure": {"cell_A": [[0.0, 8.51, 0.0], [-12.685, -4.255, 0.0], [0.0, 0.0, 60.48]], "symbols": "Sn Se Se Sn Sn Se Se Sn Sn Se Se Sn Sn Se Se Sn Sn Se Se Sn Sn Se Se Sn Sn Se Se Sn Sn Se Se Sn Sn Se Se Sn Sn Se Se Sn Sn Se Se Sn Sn Se Se Sn Sn Se Se Sn Sn Se Se Sn Sn Se Se Sn Sn Se Se Sn Sn Se Se Sn Sn Se Se Sn Sn Se Se Sn Sn Se Se Sn Sn Se Se Sn Sn Se Se Sn Sn Se Se Sn Sn Se Se Sn Mg Bi Ba Bi Mg Mg Bi Ba Bi Mg Mg Bi Ba Bi Mg Mg Bi Ba Bi Mg Mg Bi Ba Bi Mg Mg Bi Ba Bi Mg Mg Bi Ba Bi Mg Mg Bi Ba Bi Mg Mg Bi Ba Bi Mg Mg Bi Ba Bi Mg Mg Bi Ba Bi Mg Mg Bi Ba Bi Mg Mg Bi Ba Bi Mg Mg Bi Ba Bi Mg Mg Bi Ba Bi Mg", "substrate_atoms": 96, "positions_from_the_learned_potential_A": [[-7.54, -0.17, 7.7], [-5.26, 2.06, 7.94], [-7.38, -0.08, 10.4], [-5.44, 1.94, 10.64], [-7.4, 2.13, 13.63], [-5.29, -0.0, 13.88], [-7.4, 2.13, 16.34], [-5.29, -0.0, 16.58], [-7.4, -0.0, 19.5], [-5.29, 2.13, 19.75], [-7.4, -0.0, 22.21], [-5.29, 2.13, 22.45], [-7.36, 1.64, 25.44], [-5.25, 3.98, 25.55], [-7.35, 1.87, 28.19], [-5.4, -0.45, 28.4], [-7.54, 4.09, 7.7], [-5.26, 6.31, 7.94], [-7.38, 4.18, 10.4], [-5.44, 6.19, 10.64], [-7.4, -2.13, 13.63], [-5.29, 4.26, 13.88], [-7.4, -2.13, 16.34], [-5.29, 4.26, 16.58], [-7.4, 4.26, 19.5], [-5.29, 6.38, 19.75], [-7.4, 4.26, 22.21], [-5.29, 6.38, 22.45], [-7.35, 5.76, 25.25], [-5.27, -0.29, 25.69], [-7.38, -2.39, 28.22], [-5.17, 3.84, 28.4], [-3.31, -0.17, 7.7], [-1.04, 2.06, 7.94], [-3.16, -0.08, 10.4], [-1.21, 1.94, 10.64], [-3.17, 2.13, 13.63], [-1.06, -0.0, 13.88], [-3.17, 2.13, 16.34], [-1.06, -0.0, 16.58], [-3.17, 0.0, 19.5], [-1.06, 2.13, 19.75], [-3.17, 0.0, 22.21], [-1.06, 2.13, 22.45], [-3.17, 1.56, 25.4], [-1.01, 3.97, 25.68], [-3.12, 1.88, 28.23], [-1.12, 8.09, 28.4], [-3.31, 4.09, 7.7], [-1.04, 6.31, 7.94], [-3.16, 4.18, 10.4], [-1.21, 6.19, 10.64], [-3.17, 6.38, 13.63], [-1.06, 4.26, 13.88], [-3.17, 6.38, 16.34], [-1.06, 4.26, 16.58], [-3.17, 4.26, 19.5], [-1.06, 6.38, 19.75], [-3.17, 4.26, 22.21], [-1.06, 6.38, 22.45], [-3.11, 5.82, 25.4], [-1.04, -0.28, 25.56], [-3.16, 6.14, 28.23], [-0.9, 3.8, 28.38], [-11.76, 4.09, 7.7], [-9.49, -2.2, 7.94], [-11.61, 4.18, 10.4], [-9.67, -2.32, 10.64], [-11.63, -2.13, 13.63], [-9.51, 4.26, 13.88], [-11.63, -2.13, 16.34], [-9.51, 4.26, 16.58], [-11.63, 4.26, 19.5], [-9.51, -2.13, 19.75], [-11.63, 4.26, 22.21], [-9.51, -2.13, 22.45], [-11.61, -2.76, 25.25], [-9.48, -0.27, 25.74], [-11.59, -2.38, 28.21], [-9.49, 3.79, 28.4], [-11.76, -0.17, 7.7], [-9.49, 2.06, 7.94], [-11.61, -0.08, 10.4], [-9.67, 1.94, 10.64], [-11.63, 2.13, 13.63], [-9.51, 0.0, 13.88], [-11.63, 2.13, 16.34], [-9.51, 0.0, 16.58], [-11.63, 0.0, 19.5], [-9.51, 2.13, 19.75], [-11.63, 0.0, 22.21], [-9.51, 2.13, 22.45], [-11.59, 1.64, 25.45], [-9.48, 3.97, 25.51], [-11.61, 1.87, 28.2], [-9.49, -0.48, 28.37], [-4.41, 4.12, 52.78], [-1.87, 5.52, 52.31], [-1.87, 2.69, 50.06], [-4.41, 4.09, 47.9], [-1.87, 5.49, 47.01], [-4.41, 4.1, 44.98], [-1.87, 5.51, 44.07], [-1.87, 2.67, 41.94], [-4.41, 4.09, 39.8], [-1.87, 5.49, 38.9], [-4.41, 4.1, 36.87], [-1.87, 5.51, 35.97], [-1.88, 2.66, 33.79], [-4.49, 4.04, 31.63], [-2.01, 5.45, 30.78], [-9.49, 4.12, 52.78], [-6.95, 5.52, 52.31], [-6.94, 2.69, 50.06], [-9.48, 4.09, 47.9], [-6.95, 5.49, 47.01], [-9.48, 4.1, 44.98], [-6.95, 5.51, 44.07], [-6.95, 2.67, 41.94], [-9.48, 4.09, 39.8], [-6.95, 5.49, 38.9], [-9.48, 4.1, 36.87], [-6.95, 5.51, 35.97], [-6.95, 2.65, 33.8], [-9.49, 4.02, 31.63], [-7.03, 5.57, 30.87], [-6.95, -0.13, 52.78], [-4.41, 1.27, 52.31], [-4.41, 6.94, 50.06], [-6.95, -0.17, 47.9], [-4.41, 1.24, 47.01], [-6.95, -0.15, 44.98], [-4.41, 1.25, 44.07], [-4.41, 6.93, 41.94], [-6.95, -0.17, 39.8], [-4.41, 1.24, 38.9], [-6.95, -0.15, 36.87], [-4.41, 1.25, 35.97], [-4.41, 6.91, 33.78], [-6.91, -0.18, 31.76], [-4.27, 1.2, 30.79], [-1.88, -0.13, 52.78], [-12.02, -2.99, 52.31], [-12.02, 2.69, 50.06], [-1.87, -0.17, 47.9], [-12.02, -3.02, 47.01], [-1.87, -0.15, 44.98], [-12.02, -3.0, 44.07], [-12.02, 2.67, 41.94], [-1.87, -0.17, 39.8], [-12.02, -3.02, 38.9], [-1.87, -0.15, 36.87], [-12.02, -3.0, 35.97], [-12.03, 2.65, 33.8], [-1.8, -0.21, 31.63], [-11.94, -2.94, 30.87], [-12.02, -0.13, 52.78], [-9.49, 1.27, 52.31], [-9.48, -1.57, 50.06], [-12.02, -0.17, 47.9], [-9.48, 1.24, 47.01], [-12.02, -0.15, 44.98], [-9.48, 1.25, 44.07], [-9.48, -1.58, 41.94], [-12.02, -0.17, 39.8], [-9.48, 1.24, 38.9], [-12.02, -0.15, 36.87], [-9.48, 1.25, 35.97], [-9.49, -1.6, 33.81], [-12.07, -0.18, 31.77], [-9.5, 1.08, 30.96]], "relaxed_positions_A": [[-7.54, -0.17, 7.7], [-5.26, 2.06, 7.94], [-7.38, -0.08, 10.4], [-5.44, 1.94, 10.64], [-7.4, 2.13, 13.63], [-5.29, 0.0, 13.88], [-7.4, 2.13, 16.34], [-5.29, 0.0, 16.58], [-7.4, 0.0, 19.5], [-5.29, 2.13, 19.75], [-7.4, 0.0, 22.21], [-5.29, 2.13, 22.45], [-7.39, 1.64, 25.48], [-5.24, 4.02, 25.52], [-7.36, 1.9, 28.23], [-5.37, -0.44, 28.41], [-7.54, 4.09, 7.7], [-5.26, 6.31, 7.94], [-7.38, 4.18, 10.4], [-5.44, 6.19, 10.64], [-7.4, -2.13, 13.63], [-5.29, 4.26, 13.88], [-7.4, -2.13, 16.34], [-5.29, 4.26, 16.58], [-7.4, 4.26, 19.5], [-5.29, 6.38, 19.75], [-7.4, 4.26, 22.21], [-5.29, 6.38, 22.45], [-7.37, 5.81, 25.32], [-5.29, -0.26, 25.68], [-7.39, -2.39, 28.25], [-5.18, 3.85, 28.36], [-3.31, -0.17, 7.7], [-1.04, 2.06, 7.94], [-3.16, -0.08, 10.4], [-1.21, 1.94, 10.64], [-3.17, 2.13, 13.63], [-1.06, 0.0, 13.88], [-3.17, 2.13, 16.34], [-1.06, 0.0, 16.58], [-3.17, 0.0, 19.5], [-1.06, 2.13, 19.75], [-3.17, 0.0, 22.21], [-1.06, 2.13, 22.45], [-3.18, 1.59, 25.42], [-1.0, 4.0, 25.68], [-3.13, 1.89, 28.24], [-1.12, 8.1, 28.36], [-3.31, 4.09, 7.7], [-1.04, 6.31, 7.94], [-3.16, 4.18, 10.4], [-1.21, 6.19, 10.64], [-3.17, 6.38, 13.63], [-1.06, 4.26, 13.88], [-3.17, 6.38, 16.34], [-1.06, 4.26, 16.58], [-3.17, 4.26, 19.5], [-1.06, 6.38, 19.75], [-3.17, 4.26, 22.21], [-1.06, 6.38, 22.45], [-3.11, 5.85, 25.42], [-1.05, -0.24, 25.53], [-3.16, 6.15, 28.24], [-0.93, 3.81, 28.41], [-11.76, 4.09, 7.7], [-9.49, -2.2, 7.94], [-11.61, 4.18, 10.4], [-9.67, -2.32, 10.64], [-11.63, -2.13, 13.63], [-9.51, 4.26, 13.88], [-11.63, -2.13, 16.34], [-9.51, 4.26, 16.58], [-11.63, 4.26, 19.5], [-9.51, -2.13, 19.75], [-11.63, 4.26, 22.21], [-9.51, -2.13, 22.45], [-11.61, -2.71, 25.32], [-9.49, -0.26, 25.78], [-11.59, -2.39, 28.24], [-9.49, 3.8, 28.36], [-11.76, -0.17, 7.7], [-9.49, 2.06, 7.94], [-11.61, -0.08, 10.4], [-9.67, 1.94, 10.64], [-11.63, 2.13, 13.63], [-9.51, 0.0, 13.88], [-11.63, 2.13, 16.34], [-9.51, 0.0, 16.58], [-11.63, 0.0, 19.5], [-9.51, 2.13, 19.75], [-11.63, 0.0, 22.21], [-9.51, 2.13, 22.45], [-11.59, 1.64, 25.48], [-9.49, 4.02, 25.49], [-11.62, 1.9, 28.23], [-9.49, -0.48, 28.45], [-4.42, 4.15, 52.8], [-1.88, 5.55, 52.32], [-1.87, 2.72, 50.07], [-4.41, 4.12, 47.92], [-1.88, 5.52, 47.02], [-4.41, 4.13, 44.99], [-1.88, 5.54, 44.09], [-1.88, 2.7, 41.95], [-4.41, 4.12, 39.81], [-1.88, 5.52, 38.91], [-4.41, 4.13, 36.88], [-1.88, 5.54, 35.98], [-1.88, 2.69, 33.84], [-4.48, 4.09, 31.66], [-2.02, 5.51, 30.82], [-9.49, 4.15, 52.8], [-6.95, 5.55, 52.32], [-6.95, 2.72, 50.07], [-9.49, 4.12, 47.92], [-6.95, 5.52, 47.02], [-9.49, 4.13, 44.99], [-6.95, 5.54, 44.09], [-6.95, 2.7, 41.95], [-9.49, 4.12, 39.81], [-6.95, 5.52, 38.91], [-9.49, 4.13, 36.88], [-6.95, 5.54, 35.98], [-6.95, 2.68, 33.85], [-9.49, 4.06, 31.64], [-7.02, 5.58, 30.9], [-6.95, -0.11, 52.8], [-4.41, 1.29, 52.32], [-4.41, 6.97, 50.07], [-6.95, -0.14, 47.92], [-4.41, 1.27, 47.02], [-6.95, -0.12, 44.99], [-4.41, 1.28, 44.09], [-4.41, 6.95, 41.95], [-6.95, -0.14, 39.81], [-4.41, 1.27, 38.91], [-6.95, -0.12, 36.88], [-4.41, 1.28, 35.98], [-4.41, 6.94, 33.84], [-6.9, -0.13, 31.74], [-4.27, 1.25, 30.82], [-1.88, -0.11, 52.8], [-12.03, -2.96, 52.32], [-12.02, 2.72, 50.07], [-1.88, -0.14, 47.92], [-12.02, -2.99, 47.02], [-1.88, -0.12, 44.99], [-12.02, -2.97, 44.09], [-12.02, 2.7, 41.95], [-1.88, -0.14, 39.81], [-12.02, -2.99, 38.91], [-1.88, -0.12, 36.88], [-12.02, -2.97, 35.98], [-12.03, 2.68, 33.85], [-1.81, -0.17, 31.66], [-11.96, -2.93, 30.9], [-12.03, -0.11, 52.8], [-9.49, 1.29, 52.32], [-9.48, -1.54, 50.07], [-12.02, -0.14, 47.92], [-9.49, 1.27, 47.02], [-12.02, -0.12, 44.99], [-9.49, 1.28, 44.09], [-9.49, -1.56, 41.95], [-12.02, -0.14, 39.81], [-9.49, 1.27, 38.91], [-12.02, -0.12, 36.88], [-9.49, 1.28, 35.98], [-9.49, -1.57, 33.85], [-12.07, -0.13, 31.74], [-9.49, 1.17, 30.99]], "largest_force_eV_per_A": 0.017}, "notes_on_the_results": {"warnings": ["The comparison with measurements had no search of the whole zone, and took every spin–orbit shift from r²SCAN, so it doesn't test how the edges of BaMg₂Bi₂ are found here."], "why_null": "Values of valence_offset_eV, conduction_offset_eV, interface_dipole_eV and alignment that aren't known to be sound are left out."}, "run_times": ["structure search with the learned potential PET-MAD and D3 (171 atoms): 160 s on 16 vCPUs (AMD EPYC).", "r²SCAN+rVV10 potentials and edges of a bulk crystal in our DFT code, 2 runs (4 to 5 atoms): 4 to 6 s each on 16 vCPUs (AMD EPYC).", "HSE06 band edges of a bulk crystal in our DFT code, 2 runs (4 to 5 atoms): 9 s each on 16 vCPUs (AMD EPYC).", "r²SCAN+rVV10 relaxation of a slab in our DFT code, 3 runs (75 to 171 atoms): 77 to 770 s each on 16 vCPUs (Intel Xeon).", "r²SCAN+rVV10 single point of a slab in our DFT code, 3 runs (75 to 171 atoms): 77 to 696 s each on 16 vCPUs (Intel Xeon).", "HSE06 band edges of SnSe, at listed points and over the zone, in our DFT code (4 atoms): 21 s on 16 vCPUs (Intel Xeon).", "HSE06 band edges of BaMg₂Bi₂, at listed points and over the zone, in our DFT code (5 atoms): 14 s on 16 vCPUs (Intel Xeon).", "HSE06 band edges of BaMg₂Bi₂ over the zone, without and with spin–orbit coupling, each started from r²SCAN, in our DFT code (5 atoms): 392 s on 16 vCPUs (Intel Xeon)."]}